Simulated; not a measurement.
{"series": "Wet etching by H₃O⁺ (hydrolysis), with 3 further water molecules: SiOH with three bridges to a siloxane cage", "what_changes": "the cage", "about": "These values are gathered from the members' own records, and the series may have further members that aren't given here. A pair of members is compared in the methods that have both. The methods disagree on it if two put it in opposite orders, each by more than any stated margin, and it's otherwise too close to tell if one is within that margin. Signs are counted likewise. A percentage is null where the mean size is within the margin. Agreement between methods doesn't show that they're right.", "quantities": [{"quantity": "the free-energy barrier at 25 °C, in kJ/mol, as the largest rise from the separate reactants, their complex or an intermediate", "methods_and_checks": ["Each cluster is a free molecule, whose name gives the bond that breaks after a dash, or as atoms 1 and 2 of its SMILES, and one step's rate isn't a film's etch rate. The functionals' values are def2-TZVPD single points by PySCF 2.15.1, in SMD water unless another continuum is named, on B3LYP-D4's structures, which a learned potential proposed, and with B3LYP-D4's vibrations. Any CCSD(T) is Psi4 1.11's DLPNO, with MP2's correction to the basis limit and ωB97M-V's solvation. The separate reactants are the cluster alone, and the etchant with its waters, each at 1 mol/L but for water, which is pure. Every method's barrier is along the path whose top is the lowest found by ωB97M-V, though it may start from a minimum beside that path, and every method's highest free energy is on that same path, which needn't be the lowest by the other methods. These calculations missed their check against measurements. ωB97M-V's barriers are 13 kJ/mol (17%) off on average for molecules in water, and order 49 of 53 clearly different pairs rightly, but its differences are about as far off as the measured ones are large. Against films' etch rates it's 27 kJ/mol (30%) off for Si, Ge and their compounds, and 44 (54%) too low for metals' oxides. It orders only 24 of 35 clear pairs of films rightly, and wrongly makes nitride faster than silica in dilute HF, and Ge slower than Si in H₂O₂.", "H₃O⁺ has to stay beside the bond, and one of its own few waters attacks, so its barrier is probably higher than in a bath. ", "Water's own path also runs in such a bath, so a barrier above water's doesn't mean that this etchant slows the step."], "members": [{"member": "Si(OH)–O at a corner of the cage Si₄O₆, whose other corners bear H", "note": "Associative.", "PBE0-D3(BJ)": 68.6, "r²SCAN-D4": 66.5, "LC-ωPBE-D3(BJ)": 72.1, "ωB97M-V in C-PCM": 74.6}, {"member": "Si(OH)–O at a corner of the prism Si₆O₉, on the edge between its two triangles, whose other corners bear H", "note": "Associative.", "PBE0-D3(BJ)": 100.6, "r²SCAN-D4": 97.6, "LC-ωPBE-D3(BJ)": 98.7, "ωB97M-V in C-PCM": 98.9}, {"member": "Si(OH)–O at a bridgehead of the cage Si(OSiH₂O)₃SiH", "note": "Associative.", "PBE0-D3(BJ)": 91.4, "r²SCAN-D4": 88.0, "LC-ωPBE-D3(BJ)": 88.9, "ωB97M-V in C-PCM": 95.7}, {"member": "Si(OH)–O at a corner of the cube Si₈O₁₂, whose other corners bear H", "note": "Associative.", "PBE0-D3(BJ)": 100.8, "r²SCAN-D4": 99.1, "ωB97M-V in C-PCM": 98.3}]}, {"quantity": "the path's highest free energy above the separate reactants at 25 °C, in kJ/mol", "methods_and_checks": ["Each cluster is a free molecule, whose name gives the bond that breaks after a dash, or as atoms 1 and 2 of its SMILES, and one step's rate isn't a film's etch rate. The functionals' values are def2-TZVPD single points by PySCF 2.15.1, in SMD water unless another continuum is named, on B3LYP-D4's structures, which a learned potential proposed, and with B3LYP-D4's vibrations. Any CCSD(T) is Psi4 1.11's DLPNO, with MP2's correction to the basis limit and ωB97M-V's solvation. The separate reactants are the cluster alone, and the etchant with its waters, each at 1 mol/L but for water, which is pure. Every method's barrier is along the path whose top is the lowest found by ωB97M-V, though it may start from a minimum beside that path, and every method's highest free energy is on that same path, which needn't be the lowest by the other methods. These calculations missed their check against measurements. ωB97M-V's barriers are 13 kJ/mol (17%) off on average for molecules in water, and order 49 of 53 clearly different pairs rightly, but its differences are about as far off as the measured ones are large. Against films' etch rates it's 27 kJ/mol (30%) off for Si, Ge and their compounds, and 44 (54%) too low for metals' oxides. It orders only 24 of 35 clear pairs of films rightly, and wrongly makes nitride faster than silica in dilute HF, and Ge slower than Si in H₂O₂.", "H₃O⁺ has to stay beside the bond, and one of its own few waters attacks, so its barrier is probably higher than in a bath. ", "Water's own path also runs in such a bath, so a barrier above water's doesn't mean that this etchant slows the step."], "members": [{"member": "Si(OH)–O at a corner of the cage Si₄O₆, whose other corners bear H", "PBE0-D3(BJ)": 68.6, "r²SCAN-D4": 66.5, "LC-ωPBE-D3(BJ)": 72.1, "ωB97M-V in C-PCM": 74.6}, {"member": "Si(OH)–O at a corner of the prism Si₆O₉, on the edge between its two triangles, whose other corners bear H", "PBE0-D3(BJ)": 100.6, "r²SCAN-D4": 97.6, "LC-ωPBE-D3(BJ)": 98.7, "ωB97M-V in C-PCM": 98.9}, {"member": "Si(OH)–O at a bridgehead of the cage Si(OSiH₂O)₃SiH", "PBE0-D3(BJ)": 91.4, "r²SCAN-D4": 88.0, "LC-ωPBE-D3(BJ)": 88.9, "ωB97M-V in C-PCM": 95.7}, {"member": "Si(OH)–O at a corner of the cube Si₈O₁₂, whose other corners bear H", "PBE0-D3(BJ)": 100.8, "r²SCAN-D4": 99.1, "ωB97M-V in C-PCM": 98.3}]}]}